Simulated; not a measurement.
{"subject": "Diffusion of Sc along the Σ5 (310)[001] symmetric tilt boundary of Rh (fcc)", "series": ["Solutes and the host's own atoms diffusing along the Σ5 (310)[001] symmetric tilt boundary of Rh (fcc), in which the moving element changes", "Diffusion of Sc along grain boundaries of Rh (fcc), in which the boundary changes", "Diffusion of Sc along the Σ5 (310)[001] symmetric tilt boundary of metals, in which the host changes"], "method": "Plane-wave PAW r²SCAN, at a cutoff of 450 eV, with no spin–orbit coupling, zero-point energy, tunnelling or entropy. The periodic cell has 152 sites and one defect, 9.7 Å from its images. Its size is fixed, as are the atoms at its second boundary, 11.8 Å away. The perfect crystal's cell has 108 sites, and meshes that are about as dense. A learned potential proposed the defect's forms and the hops between them, some of several atoms at once, within about 4.5 Å of the boundary. An optimiser of ours then relaxed on r²SCAN's forces the forms that might be lowest, and the forms and saddles of the lowest routes, aiming at 0.03 eV/Å, on 4 k-points and with a Gaussian smearing of 0.25 eV. Those runs had no spin. It passed by those of the host's hops that the potential, corrected by the case's DFT results, put about 0.3 eV or more under their route's top. Hops in which atoms pass from site to site in a ring round the cell were left out. Each relaxed hop was traced from end to end, in steps that move no atom by more than about 1 Å, so a short one may have no points but its ends and its top. No frequencies were calculated. Each energy is a single point on 28 k-points, with a search for lower electronic states, extrapolated from a smearing of 0.15 eV. There the program solves a few k-points and interpolates to the rest, and the search's trials take a coarser mesh. The other methods are such single points on r²SCAN's deciding structures, on 28 k-points, scaled to their own volume of Rh: PBEsol (360 eV, lengths × 0.9943) and RPBE (360 eV, lengths × 1.0142). Lengths, charges and moments are r²SCAN's. A route is a chain of hops that carries Sc on without end, at least partly along the named direction, and its migration barrier is its highest point over that defect's lowest form. A guest and its vacancy or extra atom travel together, within about half the cell's width, so routes on which they part are left out. Each activation energy counts from the lowest state in its own cell, so where the boundary binds the mover it can have a higher one than the crystal and still carry more. An activation energy adds the cost of forming that defect from the lowest state of Sc in the same cell, with the host's atoms taken from or given to the perfect crystal.", "known_errors": "In random cases without a gap, a second search, twice as hard and on another potential, changed the easiest direction's value by 0.03 eV on average (2% of the mean value), and by over 0.1 eV in 4 of 32, and the other direction's by 0.02 eV on average (1% of the mean value), and by over 0.1 eV in 3 of 32. In tests, mostly of metals' grain boundaries, a new search in a cell of about twice the area changed the easiest direction's value by 0.15 eV on average (8% of the mean value), and by over 0.1 eV in 7 of 12, and the other direction's by 0.13 eV on average (6% of the mean value), and by over 0.1 eV in 3 of 11. One ordered boundary or interface at 0 K isn't a real one, which is more disordered and has many routes.", "lab_check": "This sort missed its lab check, of activation energies in metals. Differences between guests in one metal were off by 0.41 eV, or 148% of their measured size. Differences between metals' self-diffusion were off by 0.50 eV, or 54% of their measured size. Most guests' measurements are of the triple product, which includes segregation, and were compared with the route's top over the guest in the perfect crystal. The median of three of our higher-energy boundaries stood for a polycrystal. Each was taken in its easiest direction, though a real polycrystal needs the harder ones too.", "clean_boundary": {"method": "r²SCAN", "crystal": "fcc", "sigma": 5, "disorientation_deg": 36.87, "energy_J_m2": 1.458, "excess_volume_A": 0.35, "work_of_separation_J_m2": 4.14, "roomiest_hole_radius_A": 2.08, "roomiest_hole_radius_in_the_bulk_A": 1.9, "repeat_in_coincidence_cells": 1, "found_by": "A search of 3,467 trials on interatomic potentials, ranked by the learned PET-MAD, varied the grains' slide, the boundary's number of atoms and its repeat, at the crystal's composition. r²SCAN relaxed the lowest candidates, and this is the lowest of those that ended soundly, or the simplest that ties with it."}, "doubts": ["Some of these results are doubtful; see the notes after them."], "in_the_perfect_crystal": [{"defect": "Sc on a site", "searched": {"PET-MAD": {"starts": 5, "forms": 1}, "r²SCAN": {"forms": 1}}, "forms": [{"form": "A", "Sc": {"neighbours_A": {"Rh": [2.71, 2.71, 2.71, 2.71, 2.71, 2.71, 2.71, 2.71, 2.71, 2.71, 2.71, 2.71]}, "next_atom_beyond_those_A": 3.78, "Voronoi_volume_A3": 14.1, "from_the_nearest_Rh_site_A": 0.0, "Bader_charge_e": 1.57}, "over_the_lowest_form_eV": {"r²SCAN": 0.0}}], "lowest_form_over_the_lowest_state_of_Sc_here_eV": {"r²SCAN": 0.0, "PBEsol": 0.0, "RPBE": 0.0}}, {"defect": "Sc in place of Rh, with one Rh vacancy", "searched": {"PET-MAD": {"starts": 20, "forms": 4, "paths": 8}, "r²SCAN": {"forms": 3, "paths": 2}}, "forms": [{"form": "A", "Sc": {"neighbours_A": {"Rh": [2.69, 2.69, 2.69, 2.69, 2.71, 2.71, 2.73, 2.73, 2.73, 2.73, 2.73, 2.78]}, "next_atom_beyond_those_A": 3.75, "Voronoi_volume_A3": 14.2, "from_the_nearest_Rh_site_A": 0.05, "Bader_charge_e": 1.58}, "emptiest_Rh_site_before_it_was_emptied": {"neighbours_A": {"Rh": [2.69, 2.69, 2.69, 2.69, 2.69, 2.69, 2.69, 2.69, 2.69, 2.69, 2.69, 2.69]}, "next_atom_beyond_those_A": 3.8, "Voronoi_volume_A3": 13.7}, "nearest_atom_to_that_site_now_A": 2.59, "Sc_to_that_A": 5.32, "over_the_lowest_form_eV": {"r²SCAN": 0.0}}, {"form": "B", "Sc": {"neighbours_A": {"Rh": [2.65, 2.65, 2.65, 2.65, 2.71, 2.71, 2.79, 2.79, 2.79, 2.79, 2.87]}, "next_atom_beyond_those_A": 3.61, "Voronoi_volume_A3": 15.7, "from_the_nearest_Rh_site_A": 0.19, "Bader_charge_e": 1.59}, "emptiest_Rh_site_before_it_was_emptied": {"neighbours_A": {"Rh": [2.69, 2.69, 2.69, 2.69, 2.69, 2.69, 2.69, 2.69, 2.69, 2.69, 2.69, 2.69]}, "next_atom_beyond_those_A": 3.8, "Voronoi_volume_A3": 13.7}, "nearest_atom_to_that_site_now_A": 2.5, "Sc_to_that_A": 2.5, "over_the_lowest_form_eV": {"r²SCAN": 0.03}}, {"form": "C", "Sc": {"neighbours_A": {"Rh": [2.7, 2.7, 2.71, 2.71, 2.71, 2.71, 2.72, 2.72, 2.72, 2.72, 2.73, 2.73]}, "next_atom_beyond_those_A": 3.78, "Voronoi_volume_A3": 14.1, "from_the_nearest_Rh_site_A": 0.01, "Bader_charge_e": 1.57}, "emptiest_Rh_site_before_it_was_emptied": {"neighbours_A": {"Rh": [2.69, 2.69, 2.69, 2.69, 2.69, 2.69, 2.69, 2.69, 2.69, 2.69, 2.69, 2.69]}, "next_atom_beyond_those_A": 3.8, "Voronoi_volume_A3": 13.7}, "nearest_atom_to_that_site_now_A": 2.63, "Sc_to_that_A": 4.65, "over_the_lowest_form_eV": {"r²SCAN": 0.16}}], "lowest_form_over_the_lowest_state_of_Sc_here_eV": {"r²SCAN": 1.69, "PBEsol": 1.92, "RPBE": 1.58}, "main_hops": [{"hop": 1, "between_forms": ["B", "B"], "atoms_that_move_A": [["Sc", 2.3]], "Sc_at_the_top": {"neighbours_A": {"Rh": [2.47, 2.47, 2.47, 2.47]}, "next_atom_beyond_those_A": 2.96, "Voronoi_volume_A3": 17.5, "Bader_charge_e": 1.59}, "top_over_its_two_ends_eV": {"r²SCAN": [0.71, 0.71]}, "top_over_the_lowest_form_eV": {"r²SCAN": 0.74}}, {"hop": 2, "between_forms": ["B", "C"], "atoms_that_move_A": [["Rh", 2.59]], "Rh_at_the_top": {"neighbours_A": {"Rh": [2.46, 2.46, 2.47, 2.48]}, "next_atom_beyond_those_A": 2.86, "Voronoi_volume_A3": 17.2, "Bader_charge_e": 0.03}, "top_over_its_two_ends_eV": {"r²SCAN": [1.8, 1.66]}, "top_over_the_lowest_form_eV": {"r²SCAN": 1.83}}], "lowest_route_in_any_direction": {"hops_in_a_repeat": 7, "repeat_A": 2.69, "highest_hop": 2, "migration_barrier_eV": {"r²SCAN": 1.83, "PBEsol": 1.93, "RPBE": 1.66}}}, {"defect": "Sc as an interstitial, or on a site beside an interstitial Rh atom", "not_calculated": "The learned potential put this defect's forms, and any routes that it found, over 1 eV above another's."}], "at_the_boundary": [{"defect": "Sc on a site", "searched": {"PET-MAD": {"starts": 23, "forms": 7}, "r²SCAN": {"forms": 1}}, "forms": [{"form": "A", "Sc": {"height_A": 0.66, "neighbours_A": {"Rh": [2.72, 2.72, 2.73, 2.73, 2.85, 2.93, 2.93, 2.93, 2.93, 3.01, 3.07, 3.21, 3.21, 3.25]}, "next_atom_beyond_those_A": 3.61, "Voronoi_volume_A3": 17.1, "from_the_nearest_Rh_site_A": 0.36, "Bader_charge_e": 1.65}, "over_the_lowest_form_eV": {"r²SCAN": 0.0}}], "lowest_form_over_the_lowest_state_of_Sc_here_eV": {"r²SCAN": 0.0, "PBEsol": 0.0, "RPBE": 0.0}}, {"defect": "Sc in place of Rh, with one Rh vacancy", "searched": {"PET-MAD": {"starts": 167, "forms": 147, "paths": 453}, "r²SCAN": {"forms": 19, "paths": 15, "further_tops_looked_at": 8}}, "forms": [{"form": "A", "Sc": {"height_A": 0.57, "neighbours_A": {"Rh": [2.69, 2.71, 2.72, 2.85, 2.87, 2.87, 2.98, 3.01, 3.06, 3.08, 3.13, 3.28, 3.36, 3.36]}, "next_atom_beyond_those_A": 3.59, "Voronoi_volume_A3": 18.1, "from_the_nearest_Rh_site_A": 0.47, "Bader_charge_e": 1.66}, "emptiest_Rh_site_before_it_was_emptied": {"height_A": 0.58, "neighbours_A": {"Rh": [2.45, 2.59, 2.59, 2.6, 2.61, 2.7, 2.7, 2.72, 2.72]}, "next_atom_beyond_those_A": 3.22, "Voronoi_volume_A3": 14.4}, "nearest_atom_to_that_site_now_A": 2.28, "Sc_to_that_A": 2.33, "over_the_lowest_form_eV": {"r²SCAN": 0.0}}, {"form": "B", "Sc": {"height_A": 0.64, "neighbours_A": {"Rh": [2.71, 2.73, 2.76, 2.8, 2.85, 2.88, 2.93, 2.98, 2.99, 3.02, 3.07, 3.1, 3.19, 3.21]}, "next_atom_beyond_those_A": 3.65, "Voronoi_volume_A3": 17.2, "from_the_nearest_Rh_site_A": 0.42, "Bader_charge_e": 1.66}, "emptiest_Rh_site_before_it_was_emptied": {"height_A": 1.77, "neighbours_A": {"Rh": [2.45, 2.6, 2.63, 2.63, 2.64, 2.64, 2.67, 2.67, 2.72, 2.72]}, "next_atom_beyond_those_A": 3.56, "Voronoi_volume_A3": 14.3}, "nearest_atom_to_that_site_now_A": 2.2, "Sc_to_that_A": 4.55, "over_the_lowest_form_eV": {"r²SCAN": 0.01}}, {"form": "C", "Sc": {"height_A": 0.64, "neighbours_A": {"Rh": [2.69, 2.72, 2.73, 2.81, 2.84, 2.93, 2.99, 3.0, 3.01, 3.08, 3.08, 3.13, 3.22]}, "next_atom_beyond_those_A": 3.6, "Voronoi_volume_A3": 17.9, "from_the_nearest_Rh_site_A": 0.47, "Bader_charge_e": 1.66}, "emptiest_Rh_site_before_it_was_emptied": {"height_A": 0.58, "neighbours_A": {"Rh": [2.45, 2.59, 2.59, 2.6, 2.61, 2.7, 2.7, 2.72, 2.72]}, "next_atom_beyond_those_A": 3.22, "Voronoi_volume_A3": 14.4}, "nearest_atom_to_that_site_now_A": 2.29, "Sc_to_that_A": 2.41, "over_the_lowest_form_eV": {"r²SCAN": 0.08}}, {"form": "D", "Sc": {"height_A": 0.72, "neighbours_A": {"Rh": [2.67, 2.67, 2.77, 2.77, 2.88, 2.88, 2.94, 2.94, 3.03, 3.08, 3.22, 3.22, 3.23]}, "next_atom_beyond_those_A": 3.7, "Voronoi_volume_A3": 17.7, "from_the_nearest_Rh_site_A": 0.35, "Bader_charge_e": 1.64}, "emptiest_Rh_site_before_it_was_emptied": {"height_A": 2.27, "neighbours_A": {"Rh": [2.59, 2.59, 2.67, 2.67, 2.68, 2.68, 2.69, 2.7, 2.71, 2.71, 2.73]}, "next_atom_beyond_those_A": 3.31, "Voronoi_volume_A3": 14.2}, "nearest_atom_to_that_site_now_A": 2.54, "Sc_to_that_A": 2.68, "over_the_lowest_form_eV": {"r²SCAN": 0.51}}, {"form": "E", "Sc": {"height_A": 2.05, "neighbours_A": {"Rh": [2.57, 2.57, 2.7, 2.7, 2.72, 2.72, 2.84, 2.86, 2.89, 2.89, 3.1]}, "next_atom_beyond_those_A": 3.73, "Voronoi_volume_A3": 16.7, "from_the_nearest_Rh_site_A": 0.25, "Bader_charge_e": 1.59}, "emptiest_Rh_site_before_it_was_emptied": {"height_A": 0.99, "neighbours_A": {"Rh": [2.7, 2.7, 2.72, 2.72, 2.72, 2.72, 2.73, 2.73, 2.73, 2.77]}, "next_atom_beyond_those_A": 3.31, "Voronoi_volume_A3": 16.0}, "nearest_atom_to_that_site_now_A": 2.53, "Sc_to_that_A": 2.53, "over_the_lowest_form_eV": {"r²SCAN": 0.87}}, {"form": "F", "Sc": {"height_A": 0.35, "neighbours_A": {"Rh": [2.38, 2.59, 2.7, 2.74, 2.8, 2.82, 2.83, 2.83, 2.99, 3.13, 3.21]}, "next_atom_beyond_those_A": 3.54, "Voronoi_volume_A3": 16.2, "from_the_nearest_Rh_site_A": 0.39, "Bader_charge_e": 1.56}, "emptiest_Rh_site_before_it_was_emptied": {"height_A": 0.58, "neighbours_A": {"Rh": [2.45, 2.59, 2.59, 2.6, 2.61, 2.7, 2.7, 2.72, 2.72]}, "next_atom_beyond_those_A": 3.22, "Voronoi_volume_A3": 14.4}, "nearest_atom_to_that_site_now_A": 1.89, "Sc_to_that_A": 4.66, "host_atoms_well_off_their_sites": 1, "over_the_lowest_form_eV": {"r²SCAN": 0.98}}], "lowest_form_over_the_lowest_state_of_Sc_here_eV": {"r²SCAN": 1.23, "PBEsol": 1.3, "RPBE": 1.1}, "main_hops": [{"hop": 1, "between_forms": ["one that isn't listed", "F"], "atoms_that_move_A": [["Rh", 2.45], ["Rh", 2.36]], "Rh_at_the_top": {"height_A": 1.74, "neighbours_A": {"Rh": [2.48, 2.49, 2.56, 2.59, 2.71, 2.81, 3.0, 3.06], "Sc": [2.48]}, "next_atom_beyond_those_A": 3.16, "Voronoi_volume_A3": 15.0, "Bader_charge_e": -0.24}, "top_over_the_lowest_form_eV": {"r²SCAN": 1.25}}, {"hop": 2, "between_forms": ["C", "F"], "atoms_that_move_A": [["Rh", 2.71], ["Sc", 2.69], ["Rh", 1.04]], "Sc_at_the_top": {"height_A": 0.57, "neighbours_A": {"Rh": [2.52, 2.54, 2.58, 2.68, 2.69, 2.76, 2.98, 2.98]}, "next_atom_beyond_those_A": 3.2, "Voronoi_volume_A3": 17.0, "Bader_charge_e": 1.58}, "top_over_its_two_ends_eV": {"r²SCAN": [1.19, 0.3]}, "top_over_the_lowest_form_eV": {"r²SCAN": 1.28}}, {"hop": 3, "between_forms": ["one that isn't listed", "one that isn't listed"], "atoms_that_move_A": [["Rh", 2.54], ["Sc", 2.41]], "Sc_at_the_top": {"height_A": 1.67, "neighbours_A": {"Rh": [2.48, 2.57, 2.62, 2.68, 2.73, 2.75, 2.84, 2.84, 3.03, 3.05]}, "next_atom_beyond_those_A": 3.29, "Voronoi_volume_A3": 15.9, "Bader_charge_e": 1.58}, "top_over_the_lowest_form_eV": {"r²SCAN": 1.46}}, {"hop": 4, "between_forms": ["one that isn't listed", "one that isn't listed"], "atoms_that_move_A": [["Rh", 2.67]], "Rh_at_the_top": {"height_A": 1.08, "neighbours_A": {"Rh": [2.41, 2.45, 2.67, 2.89, 2.94, 3.01], "Sc": [2.5]}, "next_atom_beyond_those_A": 3.07, "Voronoi_volume_A3": 16.8, "Bader_charge_e": -0.18}, "top_over_the_lowest_form_eV": {"r²SCAN": 1.48}}, {"hop": 5, "between_forms": ["one that isn't listed", "one that isn't listed"], "atoms_that_move_A": [["Rh", 2.38]], "Rh_at_the_top": {"height_A": 1.15, "neighbours_A": {"Rh": [2.43, 2.43, 2.44]}, "next_atom_beyond_those_A": 2.79, "Voronoi_volume_A3": 17.5, "Bader_charge_e": 0.03}, "top_over_the_lowest_form_eV": {"r²SCAN": 1.52}}, {"hop": 6, "between_forms": ["D", "E"], "atoms_that_move_A": [["Sc", 2.46]], "Sc_at_the_top": {"height_A": 1.52, "neighbours_A": {"Rh": [2.46, 2.46, 2.55, 2.55]}, "next_atom_beyond_those_A": 3.02, "Voronoi_volume_A3": 19.4, "Bader_charge_e": 1.61}, "top_over_its_two_ends_eV": {"r²SCAN": [1.02, 0.65]}, "top_over_the_lowest_form_eV": {"r²SCAN": 1.53}}], "lowest_route_along_[001]": {"hops_in_a_repeat": 10, "repeat_A": {"[001]": 3.8, "[1-30]": 0.0}, "highest_hop": 2, "migration_barrier_eV": {"r²SCAN": 1.28, "PBEsol": 1.4, "RPBE": 1.2}}, "lowest_route_along_[1-30]": {"highest_hop": 6, "migration_barrier_eV": {"r²SCAN": 1.53, "PBEsol": 1.74, "RPBE": 1.47}}}, {"defect": "Sc as an interstitial, or on a site beside an interstitial Rh atom", "searched": {"PET-MAD": {"starts": 140, "forms": 56, "paths": 825}, "r²SCAN": {"forms": 12, "paths": 16, "further_tops_looked_at": 9}}, "forms": [{"form": "A", "Sc": {"height_A": 2.52, "neighbours_A": {"Rh": [2.74, 2.75, 2.75, 2.81, 2.81, 2.81, 2.81, 2.93, 2.95, 2.96, 3.03, 3.12, 3.12]}, "next_atom_beyond_those_A": 3.64, "Voronoi_volume_A3": 16.8, "from_the_nearest_Rh_site_A": 0.39, "Bader_charge_e": 1.65}, "Rh_atom_farthest_off_a_site": {"height_A": 1.17, "neighbours_A": {"Rh": [2.45, 2.49, 2.53, 2.57, 2.57, 2.71, 2.71, 2.76, 3.03], "Sc": [2.81]}, "next_atom_beyond_those_A": 3.3, "Voronoi_volume_A3": 14.4, "from_the_nearest_Rh_site_A": 1.52}, "Sc_to_that_A": 2.81, "host_atoms_well_off_their_sites": 4, "over_the_lowest_form_eV": {"r²SCAN": 0.0}}, {"form": "B", "Sc": {"height_A": 0.64, "neighbours_A": {"Rh": [2.72, 2.72, 2.74, 2.82, 2.84, 2.91, 2.92, 2.97, 3.0, 3.01, 3.12, 3.16, 3.17, 3.26]}, "next_atom_beyond_those_A": 3.62, "Voronoi_volume_A3": 17.3, "from_the_nearest_Rh_site_A": 0.41, "Bader_charge_e": 1.66}, "Rh_atom_farthest_off_a_site": {"height_A": 1.23, "neighbours_A": {"Rh": [2.46, 2.47, 2.48, 2.53, 2.59, 2.68, 2.69, 2.82, 2.88, 3.01]}, "next_atom_beyond_those_A": 3.43, "Voronoi_volume_A3": 14.4, "from_the_nearest_Rh_site_A": 1.51}, "Sc_to_that_A": 4.7, "host_atoms_well_off_their_sites": 4, "over_the_lowest_form_eV": {"r²SCAN": 0.05}}, {"form": "C", "Sc": {"height_A": 0.5, "neighbours_A": {"Rh": [2.5, 2.59, 2.59, 2.74, 2.86, 2.87, 2.94, 2.98, 2.99, 3.02, 3.02, 3.08]}, "next_atom_beyond_those_A": 3.32, "Voronoi_volume_A3": 16.1, "from_the_nearest_Rh_site_A": 0.73, "Bader_charge_e": 1.61}, "Rh_atom_farthest_off_a_site": {"height_A": 0.9, "neighbours_A": {"Rh": [2.42, 2.48, 2.48, 2.51, 2.52, 2.64, 2.68, 2.68, 2.77], "Sc": [2.5]}, "next_atom_beyond_those_A": 3.46, "Voronoi_volume_A3": 12.7, "from_the_nearest_Rh_site_A": 1.93}, "Sc_to_that_A": 2.5, "host_atoms_well_off_their_sites": 2, "over_the_lowest_form_eV": {"r²SCAN": 0.63}}, {"form": "D", "Sc": {"height_A": 1.29, "neighbours_A": {"Rh": [2.47, 2.5, 2.55, 2.58, 2.68, 2.75, 2.83, 2.85, 2.91]}, "next_atom_beyond_those_A": 3.15, "Voronoi_volume_A3": 15.3, "from_the_nearest_Rh_site_A": 1.42, "Bader_charge_e": 1.53}, "Rh_atom_farthest_off_a_site": {"height_A": 1.14, "neighbours_A": {"Rh": [2.46, 2.51, 2.51, 2.52, 2.57, 2.7, 2.77, 2.97, 3.03], "Sc": [2.75]}, "next_atom_beyond_those_A": 3.29, "Voronoi_volume_A3": 14.6, "from_the_nearest_Rh_site_A": 1.59}, "Sc_to_that_A": 2.75, "host_atoms_well_off_their_sites": 3, "over_the_lowest_form_eV": {"r²SCAN": 0.8}}, {"form": "E", "Sc": {"height_A": 1.72, "neighbours_A": {"Rh": [2.46, 2.6, 2.61, 2.63, 2.72, 2.73, 2.76, 2.76, 2.83, 2.91]}, "next_atom_beyond_those_A": 3.44, "Voronoi_volume_A3": 15.1, "from_the_nearest_Rh_site_A": 0.18, "Bader_charge_e": 1.55}, "Rh_atom_farthest_off_a_site": {"height_A": 1.2, "neighbours_A": {"Rh": [2.47, 2.49, 2.5, 2.52, 2.59, 2.66, 2.76, 2.77, 2.85, 3.03]}, "next_atom_beyond_those_A": 3.39, "Voronoi_volume_A3": 14.4, "from_the_nearest_Rh_site_A": 1.55}, "Sc_to_that_A": 5.37, "host_atoms_well_off_their_sites": 4, "over_the_lowest_form_eV": {"r²SCAN": 0.93}}, {"form": "F", "Sc": {"height_A": 1.68, "neighbours_A": {"Rh": [2.5, 2.65, 2.66, 2.67, 2.71, 2.73, 2.73, 2.74, 2.75, 2.78, 2.82]}, "next_atom_beyond_those_A": 3.38, "Voronoi_volume_A3": 14.6, "from_the_nearest_Rh_site_A": 0.15, "Bader_charge_e": 1.56}, "Rh_atom_farthest_off_a_site": {"height_A": 1.21, "neighbours_A": {"Rh": [2.44, 2.49, 2.5, 2.51, 2.6, 2.65, 2.72, 2.75, 2.9, 3.05]}, "next_atom_beyond_those_A": 3.37, "Voronoi_volume_A3": 14.3, "from_the_nearest_Rh_site_A": 1.49}, "Sc_to_that_A": 4.73, "host_atoms_well_off_their_sites": 4, "over_the_lowest_form_eV": {"r²SCAN": 1.0}}], "lowest_form_over_the_lowest_state_of_Sc_here_eV": {"r²SCAN": 0.91, "PBEsol": 1.0, "RPBE": 0.84}, "main_hops": [{"hop": 1, "between_forms": ["D", "E"], "atoms_that_move_A": [["Rh", 1.46], ["Sc", 1.26], ["Rh", 1.14], ["Rh", 1.12], ["Rh", 1.0]], "Sc_at_the_top": {"height_A": 1.63, "neighbours_A": {"Rh": [2.43, 2.47, 2.62, 2.63, 2.67, 2.75, 2.83, 2.94]}, "next_atom_beyond_those_A": 3.13, "Voronoi_volume_A3": 15.7, "Bader_charge_e": 1.54}, "top_over_its_two_ends_eV": {"r²SCAN": [0.22, 0.09]}, "top_over_the_lowest_form_eV": {"r²SCAN": 1.02}}, {"hop": 2, "between_forms": ["D", "one that isn't listed"], "atoms_that_move_A": [["Rh", 1.21], ["Rh", 1.11]], "Rh_at_the_top": {"height_A": 1.55, "neighbours_A": {"Rh": [2.45, 2.47, 2.49, 2.52, 2.57, 2.73, 2.87, 3.07, 3.08], "Sc": [2.49]}, "next_atom_beyond_those_A": 3.34, "Voronoi_volume_A3": 14.1, "Bader_charge_e": -0.17}, "top_over_the_lowest_form_eV": {"r²SCAN": 1.17}}, {"hop": 3, "between_forms": ["F", "one that isn't listed"], "atoms_that_move_A": [["Rh", 1.45], ["Rh", 1.44], ["Rh", 1.19], ["Rh", 1.14], ["Rh", 1.0]], "Rh_at_the_top": {"height_A": 1.85, "neighbours_A": {"Rh": [2.48, 2.49, 2.49, 2.55, 2.55, 2.58, 2.6, 2.68, 2.76, 3.07]}, "next_atom_beyond_those_A": 3.56, "Voronoi_volume_A3": 13.8, "Bader_charge_e": -0.0}, "top_over_the_lowest_form_eV": {"r²SCAN": 1.18}}, {"hop": 4, "between_forms": ["F", "E"], "atoms_that_move_A": [["Rh", 1.55], ["Rh", 1.54], ["Rh", 1.41], ["Rh", 1.31], ["Rh", 1.19], ["Rh", 1.1], ["Rh", 1.1]], "Rh_at_the_top": {"height_A": 0.94, "neighbours_A": {"Rh": [2.46, 2.46, 2.48, 2.49, 2.52, 2.53, 2.61, 2.63, 2.83, 2.91]}, "next_atom_beyond_those_A": 3.44, "Voronoi_volume_A3": 13.1, "Bader_charge_e": -0.03}, "top_over_its_two_ends_eV": {"r²SCAN": [0.22, 0.29]}, "top_over_the_lowest_form_eV": {"r²SCAN": 1.22}}, {"hop": 5, "between_forms": ["C", "D"], "atoms_that_move_A": [["Sc", 2.13], ["Rh", 1.93], ["Rh", 1.57], ["Rh", 1.31], ["Rh", 1.29], ["Rh", 0.99]], "Sc_at_the_top": {"height_A": 0.12, "neighbours_A": {"Rh": [2.4, 2.52, 2.52, 2.62, 2.66, 2.66, 2.72, 2.79, 2.91, 2.91]}, "next_atom_beyond_those_A": 3.43, "Voronoi_volume_A3": 14.4, "Bader_charge_e": 1.51}, "top_over_its_two_ends_eV": {"r²SCAN": [0.84, 0.68]}, "top_over_the_lowest_form_eV": {"r²SCAN": 1.47}}], "lowest_route_along_[001]": {"hops_in_a_repeat": 8, "repeat_A": {"[001]": 3.8, "[1-30]": 0.0}, "highest_hop": 4, "migration_barrier_eV": {"r²SCAN": 1.22, "PBEsol": 1.25, "RPBE": 1.13}}, "lowest_route_along_[1-30]": {"hops_in_a_repeat": 12, "repeat_A": {"[001]": 0.0, "[1-30]": 6.01}, "highest_hop": 5, "migration_barrier_eV": {"r²SCAN": 1.47, "PBEsol": 1.53, "RPBE": 1.4}}}], "result": {"in the perfect crystal": {"carried_in_r²SCAN_by": "Sc in place of Rh, with one Rh vacancy", "activation_energy_eV": {"r²SCAN": 3.51, "PBEsol": 3.85, "RPBE": 3.25}}, "along [001]": {"carried_in_r²SCAN_by": "Sc as an interstitial, or on a site beside an interstitial Rh atom", "activation_energy_eV": {"r²SCAN": 2.13, "PBEsol": 2.25, "RPBE": 1.97}}, "along [1-30]": {"carried_in_r²SCAN_by": "Sc as an interstitial, or on a site beside an interstitial Rh atom", "activation_energy_eV": {"r²SCAN": 2.38, "PBEsol": 2.53, "RPBE": 2.24}}, "segregation_energy_eV_negative_if_bound": {"r²SCAN": -0.77, "PBEsol": -0.88, "RPBE": -0.76}, "easiest_top_over_the_lowest_state_in_the_perfect_crystal_eV": {"r²SCAN": 1.35, "PBEsol": 1.37, "RPBE": 1.21}, "easiest_direction_less_the_perfect_crystal_eV": {"r²SCAN": -1.38, "PBEsol": -1.6, "RPBE": -1.27}, "agreement": "The methods agree on the sign. In r²SCAN, PBEsol and RPBE the activation energy is lower along the boundary. They span 0.33 eV, or 21% of the largest.", "with_the_segregation_energy_counted": {"about": "That difference plus the segregation energy is the change in the activation energy of the flux of Sc, while it's dilute and in equilibrium with the perfect crystal. A strongly bound one soon fills its sites, and then gains less.", "easiest_direction_less_the_perfect_crystal_eV": {"r²SCAN": -2.16, "PBEsol": -2.48, "RPBE": -2.04}, "agreement": "The methods agree on the sign. In r²SCAN, PBEsol and RPBE that flux has a lower activation energy along the boundary. They span 0.44 eV, or 18% of the largest."}, "log10_rates": {"about": "The common logarithm of (kT/h) exp(−E/kT), per second, with that activation energy as E. The prefactor is assumed, and entropies and correlation are left out, so it may be off by a few powers of ten.", "at_100_C": {"easiest direction": {"r²SCAN": -15.9, "PBEsol": -17.5, "RPBE": -13.7, "spread": 3.8}, "perfect crystal": {"r²SCAN": -34.5, "PBEsol": -39.1, "RPBE": -31.0, "spread": 8.1}}, "at_400_C": {"easiest direction": {"r²SCAN": -2.8, "PBEsol": -3.7, "RPBE": -1.6, "spread": 2.1}, "perfect crystal": {"r²SCAN": -13.1, "PBEsol": -15.7, "RPBE": -11.2, "spread": 4.5}}}}, "structures": {"of": "Sc as an interstitial, or on a site beside an interstitial Rh atom, at the boundary, relaxed in r²SCAN", "cell_A": [[7.6012, 6.0093, 0.0], [-7.6012, 6.0093, 0.0], [0.0, 0.0, 23.541]], "boundary_at_z_A": 11.77, "symbols": "Rh Rh Rh Rh Rh Rh Rh Rh Rh Rh Rh Rh Rh Rh Rh Rh Rh Rh Rh Rh Rh Rh Rh Rh Rh Rh Rh Rh Rh Rh Rh Rh Rh Rh Rh Rh Rh Rh Rh Rh Rh Rh Rh Rh Rh Rh Rh Rh Rh Rh Rh Rh Rh Rh Rh Rh Rh Rh Rh Rh Rh Rh Rh Rh Rh Rh Rh Rh Rh Rh Rh Rh Rh Rh Rh Rh Rh Rh Rh Rh Rh Rh Rh Rh Rh Rh Rh Rh Rh Rh Rh Rh Rh Rh Rh Rh Rh Rh Rh Rh Rh Rh Rh Rh Rh Rh Rh Rh Rh Rh Rh Rh Rh Rh Rh Rh Rh Rh Rh Rh Rh Rh Rh Rh Rh Rh Rh Rh Rh Rh Rh Rh Rh Rh Rh Rh Rh Rh Rh Rh Rh Rh Rh Rh Rh Rh Rh Rh Rh Rh Rh Rh Sc", "lowest_form_A": [[-1.9, 8.8, 0.58], [-3.8, 6.89, 0.99], [-1.9, 11.11, 1.77], [-1.9, 8.11, 21.77], [-3.8, 9.9, 22.55], [-1.9, 11.8, 22.96], [1.9, 2.79, 0.58], [0.0, 0.88, 0.99], [1.9, 5.11, 1.77], [1.9, 2.1, 21.77], [0.0, 3.89, 22.55], [1.9, 5.79, 22.96], [1.9, 8.8, 0.58], [0.0, 6.89, 0.99], [1.9, 11.11, 1.77], [1.9, 8.11, 21.77], [0.0, 9.9, 22.55], [1.9, 11.8, 22.96], [5.7, 8.8, 0.58], [3.8, 6.89, 0.99], [5.7, 11.11, 1.77], [5.7, 8.11, 21.77], [3.8, 9.9, 22.55], [5.7, 11.8, 22.96], [-3.8, 9.31, 2.24], [-1.9, 7.51, 2.84], [-3.8, 11.7, 3.47], [-1.9, 9.9, 4.09], [-3.81, 8.11, 4.64], [-1.9, 6.31, 5.24], [-3.79, 10.51, 5.86], [-1.9, 8.69, 6.45], [-3.82, 6.9, 7.0], [-1.9, 11.13, 7.67], [-3.81, 9.27, 8.23], [-1.9, 7.44, 8.84], [-3.8, 11.66, 9.5], [-1.9, 9.79, 9.91], [-3.8, 8.06, 10.76], [-1.9, 6.02, 11.12], [-1.9, 9.21, 12.34], [-3.84, 11.08, 12.85], [-1.9, 6.91, 13.5], [-3.81, 8.7, 14.06], [-1.9, 10.49, 14.65], [-3.8, 6.31, 15.3], [-1.9, 8.11, 15.89], [-3.8, 9.91, 16.48], [-1.9, 11.71, 17.06], [-3.8, 7.51, 17.69], [-1.9, 9.31, 18.29], [-3.8, 11.11, 18.87], [-1.9, 6.9, 19.46], [-3.8, 8.7, 20.08], [-1.9, 10.52, 20.7], [-3.8, 6.31, 21.29], [-0.0, 3.3, 2.26], [1.9, 1.5, 2.83], [0.01, 5.7, 3.46], [1.9, 3.88, 4.09], [-0.01, 2.09, 4.68], [1.89, 0.3, 5.22], [0.0, 4.5, 5.84], [1.9, 2.68, 6.47], [-0.04, 0.9, 7.11], [1.95, 5.13, 7.6], [0.03, 3.32, 8.17], [1.81, 1.46, 8.93], [0.03, 5.81, 9.33], [1.97, 3.83, 9.95], [-0.52, 3.74, 10.6], [2.04, 0.04, 11.2], [1.91, 3.25, 12.36], [-0.02, 5.14, 12.87], [1.91, 0.9, 13.54], [0.04, 2.72, 14.13], [1.89, 4.5, 14.68], [0.0, 0.3, 15.29], [1.92, 2.1, 15.92], [0.0, 3.9, 16.52], [1.89, 5.69, 17.07], [0.0, 1.49, 17.68], [1.9, 3.3, 18.3], [-0.0, 5.11, 18.89], [1.9, 0.88, 19.45], [-0.0, 2.69, 20.08], [1.9, 4.51, 20.7], [0.0, 0.29, 21.28], [0.0, 9.31, 2.24], [1.91, 7.51, 2.84], [-0.0, 11.7, 3.47], [1.9, 9.89, 4.09], [0.01, 8.11, 4.64], [1.9, 6.31, 5.22], [-0.02, 10.51, 5.86], [1.89, 8.69, 6.47], [0.02, 6.9, 7.0], [1.85, 11.14, 7.6], [0.0, 9.27, 8.23], [1.98, 7.46, 8.93], [-0.0, 11.66, 9.5], [1.83, 9.84, 9.95], [-0.0, 8.07, 10.76], [1.76, 6.05, 11.2], [1.88, 9.26, 12.36], [0.02, 11.08, 12.86], [1.88, 6.92, 13.54], [-0.0, 8.7, 14.06], [1.9, 10.51, 14.69], [-0.01, 6.31, 15.3], [1.88, 8.11, 15.92], [-0.01, 9.91, 16.48], [1.91, 11.7, 17.08], [-0.01, 7.51, 17.69], [1.9, 9.31, 18.3], [-0.0, 11.11, 18.87], [1.9, 6.89, 19.45], [-0.0, 8.7, 20.08], [1.9, 10.51, 20.7], [0.0, 6.31, 21.29], [3.8, 9.31, 2.26], [5.7, 7.51, 2.84], [3.79, 11.71, 3.46], [5.7, 9.9, 4.09], [3.81, 8.1, 4.67], [5.7, 6.31, 5.26], [3.79, 10.51, 5.84], [5.7, 8.7, 6.5], [3.83, 6.91, 7.1], [5.7, 11.08, 7.63], [3.76, 9.33, 8.17], [0.0, 1.48, 11.71], [3.77, 11.82, 9.33], [4.32, 9.75, 10.6], [3.79, 7.49, 11.71], [5.7, 5.85, 11.26], [5.7, 9.23, 12.55], [3.81, 11.15, 12.87], [5.7, 6.88, 13.57], [3.76, 8.73, 14.13], [5.7, 10.53, 14.74], [3.79, 6.31, 15.29], [5.7, 8.12, 15.92], [3.8, 9.92, 16.52], [5.7, 11.71, 17.09], [3.79, 7.5, 17.68], [5.7, 9.31, 18.31], [3.8, 11.12, 18.89], [5.7, 6.89, 19.44], [3.8, 8.7, 20.07], [5.7, 10.52, 20.7], [3.8, 6.3, 21.28], [5.7, 7.71, 9.25]], "top_of_the_easiest_route_A": [[-1.9, 8.8, 0.58], [-3.8, 6.89, 0.99], [-1.9, 11.11, 1.77], [-1.9, 8.11, 21.77], [-3.8, 9.9, 22.55], [-1.9, 11.8, 22.96], [1.9, 2.79, 0.58], [0.0, 0.88, 0.99], [1.9, 5.11, 1.77], [1.9, 2.1, 21.77], [0.0, 3.89, 22.55], [1.9, 5.79, 22.96], [1.9, 8.8, 0.58], [0.0, 6.89, 0.99], [1.9, 11.11, 1.77], [1.9, 8.11, 21.77], [0.0, 9.9, 22.55], [1.9, 11.8, 22.96], [5.7, 8.8, 0.58], [3.8, 6.89, 0.99], [5.7, 11.11, 1.77], [5.7, 8.11, 21.77], [3.8, 9.9, 22.55], [5.7, 11.8, 22.96], [-3.8, 9.32, 2.25], [-1.9, 7.52, 2.84], [-3.8, 11.72, 3.46], [-1.9, 9.92, 4.08], [-3.8, 8.13, 4.66], [-1.9, 6.32, 5.25], [-3.8, 10.55, 5.84], [-1.92, 8.73, 6.44], [-3.8, 6.94, 7.05], [-3.79, 9.36, 8.23], [-1.87, 7.57, 8.83], [-5.66, 12.31, 11.18], [-3.78, 8.27, 10.59], [-3.7, 6.89, 12.71], [-1.87, 6.26, 11.09], [-1.94, 9.09, 12.4], [-3.82, 11.08, 12.76], [-1.35, 6.74, 13.44], [-3.82, 8.84, 14.23], [-1.89, 10.44, 14.68], [-3.81, 6.28, 15.26], [-1.91, 8.05, 15.89], [-3.8, 9.89, 16.56], [-1.93, 11.67, 17.1], [-3.8, 7.48, 17.68], [-1.9, 9.29, 18.3], [-3.8, 11.1, 18.92], [-1.91, 6.87, 19.44], [-3.8, 8.68, 20.07], [-1.89, 10.5, 20.7], [-3.8, 6.29, 21.28], [0.0, 3.31, 2.25], [1.9, 1.51, 2.85], [-0.0, 5.71, 3.47], [1.9, 3.91, 4.09], [-0.0, 2.12, 4.67], [1.9, 0.33, 5.23], [0.0, 4.53, 5.87], [1.91, 2.73, 6.46], [-0.01, 0.93, 7.05], [1.92, 5.13, 7.63], [-0.01, 3.35, 8.26], [1.89, 1.55, 8.85], [0.03, 5.74, 9.46], [1.9, 3.96, 10.01], [-0.01, 2.18, 10.67], [1.84, 0.38, 11.18], [1.99, 3.05, 12.38], [0.06, 4.84, 12.36], [1.62, 0.79, 13.61], [-0.01, 2.66, 14.11], [1.84, 4.44, 14.65], [-0.04, 0.23, 15.36], [1.89, 2.07, 15.93], [-0.02, 3.86, 16.49], [1.92, 5.66, 17.1], [-0.02, 1.47, 17.69], [1.88, 3.29, 18.31], [-0.02, 5.08, 18.88], [1.89, 0.86, 19.45], [-0.01, 2.68, 20.07], [1.9, 4.5, 20.71], [0.0, 0.29, 21.29], [0.0, 9.32, 2.25], [1.9, 7.52, 2.84], [0.0, 11.72, 3.47], [1.9, 9.91, 4.1], [0.0, 8.12, 4.67], [1.9, 6.34, 5.24], [-0.0, 10.54, 5.86], [1.9, 8.74, 6.5], [0.01, 6.94, 7.06], [1.89, 11.16, 7.63], [-0.01, 9.35, 8.26], [1.91, 7.53, 8.87], [-0.03, 11.82, 9.44], [-1.9, 11.16, 7.64], [-1.86, 9.96, 10.02], [-0.03, 8.1, 10.72], [1.8, 9.0, 12.4], [-0.02, 11.0, 12.69], [1.83, 6.76, 13.6], [0.01, 8.7, 14.15], [1.92, 10.44, 14.6], [0.04, 6.25, 15.41], [1.92, 8.07, 15.91], [0.01, 9.88, 16.5], [1.91, 11.67, 17.05], [0.0, 7.48, 17.7], [1.91, 9.29, 18.29], [0.01, 11.09, 18.88], [1.9, 6.88, 19.46], [0.0, 8.69, 20.07], [1.9, 10.5, 20.7], [-0.0, 6.3, 21.29], [3.8, 9.32, 2.26], [5.7, 7.52, 2.84], [3.8, 11.72, 3.47], [5.7, 9.92, 4.09], [3.8, 8.12, 4.67], [5.7, 6.33, 5.24], [3.8, 10.53, 5.88], [5.72, 8.73, 6.46], [3.8, 6.94, 7.06], [5.7, 11.16, 7.65], [3.8, 9.35, 8.27], [5.66, 7.56, 8.87], [3.77, 11.78, 9.46], [5.66, 9.94, 10.01], [3.81, 8.11, 10.72], [5.72, 6.26, 11.21], [5.79, 8.97, 12.35], [3.82, 10.51, 11.99], [5.7, 6.78, 13.61], [3.8, 8.62, 14.04], [5.68, 10.46, 14.57], [3.78, 6.24, 15.28], [5.68, 8.08, 15.9], [3.81, 9.89, 16.43], [5.67, 11.67, 17.04], [3.8, 7.48, 17.68], [5.69, 9.29, 18.3], [3.8, 11.08, 18.86], [5.7, 6.88, 19.46], [3.8, 8.69, 20.07], [5.7, 10.51, 20.7], [3.8, 6.3, 21.3], [-3.78, 11.74, 9.48], [1.83, 10.0, 10.1]]}, "notes_on_the_results": {"doubts": ["For Sc as an interstitial, or on a site beside an interstitial Rh atom, at the boundary: its highest hop along [001] moves 7 atoms at once, by 9.2 Å in all, in a cell only 9.7 Å wide, so its barrier may depend on that width.", "For Sc as an interstitial, or on a site beside an interstitial Rh atom, at the boundary: its highest hop along [1-30] moves 6 atoms at once, by 9.2 Å in all, in a cell only 9.7 Å wide, so its barrier may depend on that width."]}, "run_times": ["search for forms and paths on the learned potential PET-MAD, 31 runs (107 to 153 atoms): 2 to 2,622 s each on 8 vCPUs (AMD EPYC, AMD EPYC 9755, Intel Xeon).", "search for forms and paths on the learned potential PET-MAD, 3 runs (151 to 153 atoms): 46 to 5,513 s each on 16 vCPUs (AMD EPYC, AMD EPYC 9755).", "force constants on the learned potential PET-MAD, from which DFT's optimiser starts, 26 runs (151 to 153 atoms): 38 to 266 s each on 8 vCPUs (AMD EPYC, AMD EPYC 9755, Intel Xeon).", "r²SCAN relaxations of forms, paths and saddles in the DFT code, 31 runs (151 to 153 atoms): 14 to 363 s each on one H100.", "r²SCAN single point, with a search for lower electronic states, in the DFT code, 30 runs (107 to 153 atoms): 34 to 59 s each on one H100.", "PBEsol stresses of the perfect crystal, for its lattice, in the DFT code (1 atoms): 6 s on 16 vCPUs (AMD EPYC).", "PBEsol single point, with a search for lower electronic states, in the DFT code, 12 runs (151 to 153 atoms): 24 to 40 s each on one H100.", "RPBE stresses of the perfect crystal, for its lattice, in the DFT code (1 atoms): 5 s on 16 vCPUs (AMD EPYC).", "RPBE single point, with a search for lower electronic states, in the DFT code, 12 runs (151 to 153 atoms): 26 to 71 s each on one H100.", "r²SCAN single point, with a search for lower electronic states, in the DFT code, 2 runs (108 to 152 atoms): 39 to 40 s each on one H200.", "PBEsol single point, with a search for lower electronic states, in the DFT code (152 atoms): 24 s on one H200.", "RPBE single point, with a search for lower electronic states, in the DFT code (152 atoms): 23 s on one H200.", "r²SCAN relaxations of forms, paths and saddles in the DFT code, 6 runs (107 to 108 atoms): 314 to 576 s each on 8 vCPUs (AMD EPYC 9755).", "PBEsol single point, with a search for lower electronic states, in the DFT code, 5 runs (107 to 108 atoms): 139 to 831 s each on 8 vCPUs (AMD EPYC, AMD EPYC 9755).", "RPBE single point, with a search for lower electronic states, in the DFT code, 5 runs (107 to 108 atoms): 259 to 467 s each on 8 vCPUs (AMD EPYC, AMD EPYC 9755)."]}